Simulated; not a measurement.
{"property": "how strain changes a point defect's energies", "host": "wurtzite GaN", "formula": "GaN", "defect": "Mn on a site of Ga paired with an interstitial H", "symbol": "Mn_Ga–H_i", "method": "Plane-wave PAW DFT, in a supercell of 300 sites with one k-point at Γ, Gaussian smearing of 0.01 eV and no symmetry, at 0 K and without vibrations, dispersion or spin–orbit coupling. Each charge starts from its own lowest site, structure and spin, which a search of many sites, rebonded shapes and random moves had found in r²SCAN and HSE06, without strain and with an older build. HSE06 relaxed the atoms to 0.005 eV/Å without strain, and to 0.01 at each strain of the series. DD-r²SCAN and r²SCAN each moved the atoms again, without strain. Each method has its own lattice and elastic constants, and its cutoff's middle is 510 eV in HSE06, 570 eV in DD-r²SCAN and 570 eV in r²SCAN. DD-r²SCAN is a dielectric-dependent global hybrid on r²SCAN, whose 18.4% of exact exchange is the inverse of r²SCAN's optical permittivity. G₀W₀ gives only the slope of the host's gap, on r²SCAN's orbitals and lattice and among 6×6×2 k-points, and warned that its gap or screening isn't converged. Each relaxed cell was searched for lower electronic states, with an open shell's net spin held. A strained one starts from the unstrained structure and magnetic order, so another form may come lower under strain. Dipoles come from the stress less the perfect supercell's, averaged over the defect's own symmetry. Charged formation energies have Kumagai and Oba's correction, with r²SCAN's static permittivity and its slope in the strain. Their dipoles take the band edge's own slope, in place of the program's estimated offset.", "known_error": "Against measurements, and as a share of their mean size, HSE06 missed the volumes of 12 dopants in Si, Ge, GaAs and diamond by 20% on average, the pressure shifts of 16 levels in Si, Ge, GaAs and InP by 19%, and the traceless dipoles of 6 defects in Si and diamond by 26%, with every clear sign right. Most of those levels' shifts are largely the band's own. No other host was checked, and so no oxide or nitride.", "definitions": "Strain and stress are positive in tension. The conventional cell's a lies along x and its b in the plane of x and y, and tensors are listed as xx, yy, zz, yz, xz and xy. The elastic dipole is minus the formation energy's slope in the strain, with the atoms' chemical potentials fixed. The relaxation volume is that energy's slope in the pressure, where 1 Å³ is 6.24 meV/GPa. It's the crystal's change of volume at a fixed number of sites. An atom's listed neighbours are only its nearest, and may leave out bonds that are over about a tenth longer. A charged defect's values depend on where its electrons go, and have the Fermi level tied to the valence band's top unless they name the conduction band. Where a strain splits either edge, dipoles and slopes take its mean, while the series takes the highest valence state and the lowest conduction one. Under biaxial strain the crystal is a film on the named plane with a free face, and under uniaxial stress a bar along the named direction with free sides, both by linear elasticity. Slopes are for the printed orientation under each equivalent plane or direction. The series takes at each sign the one that lowers the energy most, as if the defect could turn. Each charge is oriented and turned by itself, so the difference of two charges' printed slopes needn't be a level's. The values hold only for the printed form and its copies under the host's symmetry. Any form on an unlike site or along an unlike bond (basal instead of along c, or the reverse) wasn't strained, though it can lie close in energy and have slopes of the other sign.", "notes": ["At the charge +2: In the search this pair lay above its separated parts at every Fermi level, so it isn't bound, and would last only while they can't move."], "host_crystal": {"space_group": "P6_3mc", "a_b_c_Å": {"HSE06": [3.185, 3.185, 5.178], "DD-r²SCAN": [3.171, 3.171, 5.157], "r²SCAN": [3.184, 3.184, 5.184]}, "volume_per_atom_Å3": {"HSE06": 11.37, "DD-r²SCAN": 11.23, "r²SCAN": 11.38}, "bulk_modulus_GPa": {"HSE06": 199, "DD-r²SCAN": 209, "r²SCAN": 196}, "elastic_constants_in_HSE06_GPa": {"C11": 368, "C12": 134, "C13": 96, "C33": 402, "C44": 101, "C66": 117}, "band_gap_eV": {"HSE06": 3.22, "DD-r²SCAN": 3.81, "r²SCAN": 2.37}, "gap_under_pressure_meV_per_GPa": {"HSE06": 38.6, "DD-r²SCAN": 37.6, "r²SCAN": 35.7, "G₀W₀": 46.2}, "dipole_to_add_per_unit_charge_for_the_conduction_band_in_HSE06_eV": [5.9, 5.9, 11.2, 0.0, 0.0, 0.0]}, "states": [{"charge": 2, "net_spin_μB": 3, "structure_in_HSE06": {"point_group_within_0.04_Å": "3m", "in_words": "One Mn has 3 N at 1.81 Å and 1 H at 1.98 Å, and lies 0.80 Å from a site of Ga, which in the perfect crystal has 4 neighbours at a mean 1.95 Å. One H lies between the sites, with 1 N at 1.01 Å. The largest moments, in μB, are 2.97 on Mn.", "nearest_atoms_Å": ["Mn 0.00 0.00 -0.99", "H 0.00 0.00 0.99", "N 0.00 0.00 2.00", "N 1.56 -0.90 -0.89", "N 0.00 1.80 -0.89", "N -1.56 -0.90 -0.89"]}, "Bader_charges_and_volumes_in_HSE06": "Mn +1.54 e and 9.0 Å³; H +0.28 e and 2.9 Å³; the perfect host's Ga +1.69 e and 9.1 Å³; the perfect host's N -1.69 e and 13.7 Å³", "elastic_dipole_eV": {"HSE06": [8.5, 8.5, 10.7, 0.0, 0.0, 0.0], "DD-r²SCAN": [9.3, 9.3, 10.8, 0.0, 0.0, 0.0], "r²SCAN": [9.0, 9.0, 10.4, 0.0, 0.0, 0.0]}, "relaxation_volume_Å3": {"HSE06": 7.4, "DD-r²SCAN": 7.5, "r²SCAN": 7.7}, "relaxation_volume_with_the_Fermi_level_at_the_conduction_band_Å3": {"HSE06": 19.8, "DD-r²SCAN": 19.6, "r²SCAN": 19.2}, "slopes_of_the_formation_energy": {"meV_per_%_of_biaxial_strain": {"(0 0 1)": {"HSE06": -119, "DD-r²SCAN": -133, "r²SCAN": -131}}, "meV_per_%_of_strain_under_uniaxial_stress": {"[1 0 0], [1 1 0], [0 1 0]": {"HSE06": -40, "DD-r²SCAN": -45, "r²SCAN": -44}}}}, {"charge": 1, "net_spin_μB": 4, "structure_in_HSE06": {"point_group_within_0.04_Å": "m", "in_words": "One Mn has 3 N at 1.89 to 1.91 Å, 1 H at 1.94 Å and 2 Ga at 2.72 Å, and lies 0.74 Å from a site of Ga, which in the perfect crystal has 4 neighbours at a mean 1.95 Å. One H lies between the sites, with 1 N at 1.01 Å. The largest moments, in μB, are 3.61 on Mn.", "nearest_atoms_Å": ["Mn 0.10 0.05 -0.96", "H -0.10 -0.05 0.96", "N -0.01 0.00 1.97", "N 1.65 -1.01 -0.94", "N -0.05 1.93 -0.94", "N -1.56 -0.90 -0.90", "Ga 1.69 -0.98 -2.92", "Ga -0.01 1.95 -2.92"]}, "Bader_charges_and_volumes_in_HSE06": "Mn +1.49 e and 9.6 Å³; H +0.27 e and 2.9 Å³", "elastic_dipole_eV": {"HSE06": [6.8, 10.4, 10.1, -0.6, -1.1, -3.1], "DD-r²SCAN": [7.4, 11.1, 10.4, -0.6, -1.1, -3.2], "r²SCAN": [7.0, 10.4, 9.9, -0.4, -0.8, -3.0]}, "relaxation_volume_Å3": {"HSE06": 7.3, "DD-r²SCAN": 7.4, "r²SCAN": 7.4}, "relaxation_volume_with_the_Fermi_level_at_the_conduction_band_Å3": {"HSE06": 13.5, "DD-r²SCAN": 13.4, "r²SCAN": 13.2}, "slopes_of_the_formation_energy": {"meV_per_%_of_biaxial_strain": {"(0 0 1)": {"HSE06": -123, "DD-r²SCAN": -134, "r²SCAN": -128}}, "meV_per_%_of_strain_under_uniaxial_stress": {"[1 0 0], [1 1 0]": {"HSE06": -18, "DD-r²SCAN": -21, "r²SCAN": -21}, "[0 1 0]": {"HSE06": -89, "DD-r²SCAN": -94, "r²SCAN": -89}}}}, {"charge": 0, "net_spin_μB": 5, "structure_in_HSE06": {"point_group_within_0.04_Å": "3m", "in_words": "One Mn has 1 H at 1.90 Å, 3 N at 2.00 Å and 3 Ga at 2.73 Å, and lies 0.70 Å from a site of Ga, which in the perfect crystal has 4 neighbours at a mean 1.95 Å. One H lies between the sites, with 1 N at 1.01 Å. The largest moments, in μB, are 4.32 on Mn.", "nearest_atoms_Å": ["Mn 0.00 0.00 -0.95", "H 0.00 0.00 0.95", "N 0.00 0.00 1.96", "N 1.73 -1.00 -0.95", "N 0.00 2.00 -0.95", "N -1.73 -1.00 -0.95", "Ga 1.67 -0.96 -2.89", "Ga 0.00 1.93 -2.89", "Ga -1.67 -0.96 -2.89"]}, "Bader_charges_and_volumes_in_HSE06": "Mn +1.28 e and 10.8 Å³; H +0.26 e and 2.9 Å³", "elastic_dipole_eV": {"HSE06": [11.3, 11.3, 11.7, 0.0, 0.0, 0.0], "DD-r²SCAN": [12.0, 12.0, 12.0, 0.0, 0.0, 0.0], "r²SCAN": [10.8, 10.8, 11.1, 0.0, 0.0, 0.0]}, "relaxation_volume_Å3": {"HSE06": 9.2, "DD-r²SCAN": 9.2, "r²SCAN": 8.9}, "slopes_of_the_formation_energy": {"meV_per_%_of_biaxial_strain": {"(0 0 1)": {"HSE06": -171, "DD-r²SCAN": -181, "r²SCAN": -164}}, "meV_per_%_of_strain_under_uniaxial_stress": {"[1 0 0], [1 1 0], [0 1 0]": {"HSE06": -58, "DD-r²SCAN": -61, "r²SCAN": -55}}}}], "levels": [{"transition": "(+2/+1)", "above_the_valence_band_eV": {"HSE06": 0.27, "DD-r²SCAN": 0.39, "r²SCAN": 0.18}, "growth_of_its_distance_from_the_valence_band_meV_per_GPa": {"HSE06": -1, "DD-r²SCAN": -1, "r²SCAN": -2}, "growth_of_its_distance_from_the_conduction_band_meV_per_GPa": {"HSE06": 39, "DD-r²SCAN": 38, "r²SCAN": 37}}, {"transition": "(+1/0)", "above_the_valence_band_eV": {"HSE06": 1.12, "DD-r²SCAN": 1.29, "r²SCAN": 0.95}, "growth_of_its_distance_from_the_valence_band_meV_per_GPa": {"HSE06": 12, "DD-r²SCAN": 11, "r²SCAN": 9}, "growth_of_its_distance_from_the_conduction_band_meV_per_GPa": {"HSE06": 27, "DD-r²SCAN": 26, "r²SCAN": 27}}], "agreement_of_the_methods": "Each of the defect's volumes and slopes has 3 methods. Of the 15 that aren't close to zero, they agree on every sign, and their range is a median 5% of the largest size. They agree on the order of the charges' volumes.", "series_in_HSE06": {"hydrostatic_pressure": {"volume_change_%": [-1.5, 0.0, 1.5], "pressure_GPa": [3.09, 0.0, -2.88], "band_gap_eV": [3.341, 3.225, 3.11], "charge_+2": {"change_in_formation_energy_meV": [138, 0, -136], "the_same_at_the_conduction_band_meV": [370, 0, -366], "mean_distance_from_Mn_to_its_3_nearest_N_Å": [1.8, 1.807, 1.813], "mean_distance_from_H_to_its_1_nearest_N_Å": [1.008, 1.009, 1.011]}, "charge_+1": {"change_in_formation_energy_meV": [137, 0, -135], "the_same_at_the_conduction_band_meV": [253, 0, -250], "mean_distance_from_Mn_to_its_3_nearest_N_Å": [1.886, 1.894, 1.903], "mean_distance_from_H_to_its_1_nearest_N_Å": [1.008, 1.009, 1.01]}, "charge_0": {"change_in_formation_energy_meV": [174, 0, -171], "mean_distance_from_Mn_to_its_1_nearest_H_Å": [1.884, 1.904, 1.925], "mean_distance_from_H_to_its_1_nearest_N_Å": [1.009, 1.01, 1.011]}, "(+2/+1)_above_the_valence_band_eV": [0.27, 0.271, 0.272], "(+1/0)_above_the_valence_band_eV": [1.153, 1.116, 1.081]}, "biaxial_strain_on_(0 0 1)": {"strain_%": [-2.0, -1.0, 0.0, 1.0, 2.0], "stress_GPa": [-9.77, -4.71, 0.0, 4.37, 8.4], "volume_change_per_unit_strain": 1.52, "band_gap_eV": [3.321, 3.282, 3.225, 3.094, 2.944], "rise_of_the_valence_top_beyond_its_mean_slope_meV": [15, 4, 0, 62, 137], "charge_+2": {"change_in_formation_energy_meV": [259, 125, 0, 2, 25], "the_same_at_the_conduction_band_meV": [451, 239, 0, -260, -537], "mean_distance_from_Mn_to_its_3_nearest_N_Å": [1.783, 1.794, 1.807, 1.819, 1.832], "mean_distance_from_H_to_its_1_nearest_N_Å": [1.009, 1.009, 1.009, 1.01, 1.01]}, "charge_+1": {"change_in_formation_energy_meV": [261, 127, 0, -61, -109], "the_same_at_the_conduction_band_meV": [357, 184, 0, -192, -390], "mean_distance_from_Mn_to_its_3_nearest_N_Å": [1.866, 1.88, 1.894, 1.909, 1.925], "mean_distance_from_H_to_its_1_nearest_N_Å": [1.009, 1.009, 1.009, 1.01, 1.01]}, "charge_0": {"change_in_formation_energy_meV": [345, 172, 0, -169, -335], "mean_distance_from_Mn_to_its_1_nearest_H_Å": [1.892, 1.898, 1.904, 1.908, 1.911], "mean_distance_from_H_to_its_1_nearest_N_Å": [1.009, 1.009, 1.01, 1.01, 1.011]}, "(+2/+1)_above_the_valence_band_eV": [0.273, 0.273, 0.271, 0.207, 0.136], "(+1/0)_above_the_valence_band_eV": [1.2, 1.161, 1.116, 1.008, 0.89]}, "uniaxial_stress_along_[1 0 0]_unless_another_is_named": {"strain_%": [-1.0, 0.0, 1.0], "stress_GPa": [-3.15, 0.0, 3.02], "volume_change_per_unit_strain": 0.52, "band_gap_eV": [3.206, 3.225, 3.166], "rise_of_the_valence_top_beyond_its_mean_slope_meV": [39, 0, 36], "charge_+2": {"change_in_formation_energy_meV": [116, 0, 28], "the_same_at_the_conduction_band_meV": [78, 0, -90], "mean_distance_from_Mn_to_its_3_nearest_N_Å": [1.802, 1.807, 1.811], "mean_distance_from_H_to_its_1_nearest_N_Å": [1.009, 1.009, 1.01]}, "charge_+1": {"direction": ["[1 0 0]", null, "[0 1 0]"], "change_in_formation_energy_meV": [50, 0, -54], "the_same_at_the_conduction_band_meV": [31, 0, -113], "mean_distance_from_Mn_to_its_3_nearest_N_Å": [1.889, 1.894, 1.9], "mean_distance_from_H_to_its_1_nearest_N_Å": [1.009, 1.009, 1.01]}, "charge_0": {"change_in_formation_energy_meV": [56, 0, -60], "mean_distance_from_Mn_to_its_1_nearest_H_Å": [1.903, 1.904, 1.905], "mean_distance_from_H_to_its_1_nearest_N_Å": [1.01, 1.01, 1.01]}, "(+2/+1)_above_the_valence_band_eV": [0.204, 0.271, 0.188], "(+1/0)_above_the_valence_band_eV": [1.122, 1.116, 1.11]}}, "run_times": ["HSE06 relaxation and search for lower states of the perfect supercell, in the DFT code (300 atoms): 44 s on one H100.", "HSE06 relaxation and search for lower states, in the DFT code, 3 runs (301 atoms): 49 to 81 s each on one H100.", "HSE06 relaxations and searches for lower states under strain of the perfect supercell, in the DFT code, 4 runs (300 atoms): 83 to 145 s each on one H200.", "HSE06 relaxations and searches for lower states under strain, in the DFT code, 3 runs (301 atoms): 319 to 404 s each on one H100.", "DD-r²SCAN relaxation and search for lower states of the perfect supercell, in the DFT code (300 atoms): 58 s on one H200.", "DD-r²SCAN relaxation and search for lower states, in the DFT code, 3 runs (301 atoms): 65 to 86 s each on one H100.", "r²SCAN relaxation and search for lower states of the perfect supercell, in the DFT code (300 atoms): 103 s on 32 vCPUs (AMD EPYC).", "r²SCAN relaxation and search for lower states, in the DFT code, 3 runs (301 atoms): 292 to 534 s each on 32 vCPUs (AMD EPYC, AMD EPYC 9755, Intel Xeon)."]}